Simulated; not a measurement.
{"formula": "Cs2TaSeBr5", "space_group": "I4mm", "property": "Bader charges", "method": {"name": "r²SCAN+rVV10, with Bader's analysis of the density", "program": "our DFT code", "known_error": "In our tests on over 100 crystals, our DFT code's and VASP's mean charges of an element differed by 0.01 e in the median, and by about 0.3 e at most, in perchlorates, where our DFT code's match a calculation with all the electrons."}, "notes": ["Sites are numbered by element in the order of the structure's list, and are given only where an element's atoms differ by 0.05 e or more.", "A Bader charge is not an oxidation state: in a salt it's usually smaller, and in an alloy it also counts how the atoms share the space.", "Our own script averages the atoms' charges, and gives any maximum of the density on a bond between two like atoms of a non-metal or metalloid to those atoms.", "The values leave out spin–orbit coupling.", "The remaining notes are on the crystal's structure and ground state.", "The gap of a halide in r²SCAN+rVV10 is typically 25 to 35% too narrow, by our tests."], "values": {"mean_charges_e": {"Cs": 0.85, "Ta": 2.17, "Se": -0.75, "Br": -0.62}, "charges_of_unlike_sites_e": {"Br1": -0.7, "Br2": -0.61}, "mean_basin_volumes_Å3": {"Cs": 36.3, "Ta": 12.8, "Se": 36.7, "Br": 36.2}}, "structure": {"cell": {"a": 7.479, "c": 10.85}, "sites": [["Cs", "4b", 0, 0.5, 0], ["Ta", "2a", 0, 0, 0.226], ["Se", "2a", 0, 0, 0.0114], ["Br", "2a", 0, 0, 0.4812], ["Br", "8c", 0.2412, 0.2412, 0.2513]], "relaxed_in": "r²SCAN+rVV10", "starting_structure": "a guess, made by putting other elements into another crystal's structure, and relaxing or resizing it with learned potentials"}, "ground_state": {"method": "r²SCAN+rVV10", "program": "our DFT code", "energy_above_hull_meV_per_atom": 0, "magnetic_order": "none"}, "run_times": {"this_property": ["Our DFT code, r²SCAN+rVV10 single point with Bader charges (9 atoms, 5×5×5 k-mesh): 33 s on 4 vCPUs (Intel Xeon)."]}}